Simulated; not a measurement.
{"material": "I-4 Ni₃P(110) on P4/nmm LaSF(001)", "family": "metals on semiconductors and insulators", "design": {"substrate": "LaSF", "film": "Ni3P", "fit": 1}, "method": "One abrupt interface between two stoichiometric slabs in vacuum, at 0 K, with the film strained to the substrate. Indices are on the axes of each space group's standard setting. Each crystal was relaxed beforehand in r²SCAN+rVV10 in VASP. The learned potential PET-MAD ranked its faces and endings, and with D3 chose the arrangement, and but for magnetic metals and some other magnets set the film's thinning and inner displacements and each slab's far face, which DFT holds as they are. r²SCAN+rVV10 in our DFT code (PAW, 480 eV, dipole correction) relaxed up to 6 Å on each side of the interface, and the same atoms of each slab alone, for up to three pairs of endings. The values are those of the pair with the highest work of separation less the cost of its two cuts, which is the potential's less what the bare slabs gain in DFT. Band edges are those of the unstrained bulk crystals in HSE06, plus any spin–orbit shift from r²SCAN in VASP, lined up by the atoms' potentials in each slab's middle, and followed to the interface along any field there.", "check_against_measurements": {"summary": "The barriers were compared with published measurements on 249 pairs, whatever face was measured and with a pair's two barriers related by its measured gap, and were 0.45 eV off for electrons and 0.53 for holes (root mean square), with the largest misses on wide gaps. Their differences between two substrates under one metal beat predicting none, though for electrons only narrowly without the gaps of over 5 eV, but those between two metals on one substrate didn't: they were 0.44 eV off against 0.38, though 70% of those measured at 0.2 eV or more had the right sign. The works were compared with those of 62 pairs, mostly from liquid drops on ceramics or glass and then raised by 28% (the median by which the solid metals' calculated surface energies exceed their liquids' measured surface tensions), and were 0.76 J/m² too high on average, most of all on nitrides, SiC and diamond, and their differences were worse than predicting none (1.04 against 0.54 J/m²). The dipole is unchecked. Where two metals' barriers were calculated to differ by 0.65 eV or more, the measured difference was typically a third of that, so a ranking of metals is the calculation's, and may not hold in real contacts. The 25 electron barriers that were calculated at 0.6 eV or less, with 1.5 eV or more for holes, were 0.5 eV too low on average. About a fifth of the library was added after this comparison: most of its magnets, ordered alloys and semimetals, every crystal of over 24 atoms, and those with Pr, Nd or a noble gas. Eleven electron barriers with those metals, seven of them Cr's, were then 0.77 eV off, or 0.43 without Cr on BN, which was 2.2 eV too low. Three more were stopped unfinished.", "properties": {"electron barrier": {"bar": "missed, with an error in a change of substrate of 0.63 eV, against a bar of 0.40 and 1.31 for predicting no change", "least_change_taken_as_resolved": "0.65 eV"}, "hole barrier": {"bar": "missed, with an error in a change of substrate of 0.80 eV, against a bar of 0.40 and 1.71 for predicting no change", "least_change_taken_as_resolved": "0.8 eV"}}, "failed": {"a barrier's change between two metals on one substrate": "an error of 0.44 eV, against a bar of 0.40 and 0.38 for predicting no change", "work of separation": "an error in a change of 1.04 J/m², against a bar of 0.45 and 0.54 for predicting no change"}}, "known_limit": "Against measurements of liquid metals on crystals with a gap, this method's works of separation did worse than predicting no change. They are those of ideal, clean faces, and can be many times the measured ones, above all on diamond, SiC and nitrides.", "warnings": ["Nothing tests how far the two crystals would react in time, or whether this interface could be grown. Other faces, endings or oxygen contents can give very different values."], "caution": "Some of these results are doubtful; see the notes after them.", "substrate": {"formula": "LaSF", "space_group": "P4/nmm", "lattice_lengths_A": [4.039, 4.039, 6.932], "face": "(001)", "cells_in_the_ending": 1, "outer_planes_before_relaxing": "S, La at 0.8 Å, F₂ at 2.4 Å", "on_the_relaxed_bare_face": "each element's outermost atom lies at a depth of 0.0 Å for S, 0.9 Å for La and 2.5 Å for F", "hse06_gap_eV": 2.35, "r2scan_rvv10_gap_without_spin_orbit_coupling_eV": 1.82, "spin_orbit_coupling_included": true, "bare_ionisation_energy_eV": 7.01, "bare_electron_affinity_eV": 4.66}, "film": {"formula": "Ni3P", "space_group": "I-4", "lattice_lengths_A": [8.844, 8.844, 4.317], "face": "(110)", "cells_in_the_ending": 1, "outer_planes_before_relaxing": "Ni₂, NiP at 0.4 Å, P at 1.0 Å, Ni at 1.3 Å", "on_the_relaxed_bare_face": "each element's outermost atom lies at a depth of 0.0 Å for Ni and 0.1 Å for P", "note": "The lattice lengths are the unstrained crystal's, and the bare levels the strained film's.", "bare_work_function_eV": 4.89}, "fit": "3 cells of Ni₃P(110) on 5 of LaSF(001), with [1-1-3] along [120], in 81.6 Å² and 186 atoms; the film is strained by +2.1% and −1.4% in the plane and +0.0% along its normal", "values": {"electron_barrier_eV": 0.03, "hole_barrier_eV": 2.32, "work_of_separation_J_per_m2": 1.34, "shortest_distance_across_A": 2.16, "interface_dipole_eV": 0.2}, "standard_errors": {"electron_barrier_eV": 0.2, "hole_barrier_eV": 0.2, "interface_dipole_eV": 0.2}, "definitions": {"electron_barrier_eV": "The substrate's conduction edge less the Fermi level.", "hole_barrier_eV": "The Fermi level less the substrate's valence edge.", "work_of_separation_J_per_m2": "The energy to part the interface into two relaxed slabs, with the film still strained.", "shortest_distance_across_A": "The shortest distance between an atom of the substrate and one of the film.", "interface_dipole_eV": "How far joining raises the film's levels against the substrate's, from where a common vacuum level puts them.", "standard_errors": "Rough allowances for tied endings, a field in a slab, charge in r²SCAN's bands or a semimetal's gap on the k-mesh. They aren't statistical, and leave out the method's own error."}, "search": ["the learned potential PET-MAD, with D3's dispersion, relaxed 32 placings, and has a work of separation of 1.44 J/m² for this one", "LaSF ends, before relaxing and in one cell of its face, in S, La at 0.8 Å, F₂ at 2.4 Å", "Ni₃P ends, before relaxing and in one cell of its face, in Ni₂, NiP at 0.4 Å, P at 1.0 Å, Ni at 1.3 Å"], "other_endings": [], "bonding": "shortest distance across 2.16 Å (Ni–S, the film's atom first); contacts within 1.17 times their covalent radii and 0.7 Å of both atoms' shortest: Ni–S 9.8 per nm² at 2.16–2.52 Å, P–La 3.7 per nm² at 3.17–3.52 Å, Ni–La 1.2 per nm² at 3.28 Å", "structure": {"cell_A": [[4.039, 8.077, 0.0], [-8.077, 4.039, 0.0], [0.0, 0.0, 44.8]], "symbols": "S La F F La S S La F F La S S La F F La S S La F F La S S La F F La S S La F F La S S La F F La S S La F F La S S La F F La S S La F F La S S La F F La S S La F F La S S La F F La S S La F F La S S La F F La S Ni Ni P Ni P Ni Ni Ni Ni Ni Ni P Ni P Ni Ni Ni Ni P Ni P Ni Ni Ni Ni Ni Ni P Ni P Ni Ni Ni Ni P Ni P Ni Ni Ni Ni Ni Ni P Ni P Ni Ni Ni Ni P Ni P Ni Ni Ni Ni Ni Ni P Ni P Ni Ni Ni Ni P Ni P Ni Ni Ni Ni Ni Ni P Ni P Ni Ni Ni Ni P Ni P Ni Ni Ni Ni Ni Ni P Ni P Ni Ni", "substrate_atoms": 90, "positions_from_the_learned_potential_A": [[-2.02, 4.04, 6.57], [-4.03, 6.05, 7.47], [-4.03, 4.03, 9.09], [-2.02, 6.05, 9.08], [-2.02, 4.04, 10.69], [-4.04, 6.06, 11.51], [-2.02, 4.04, 13.62], [-4.04, 6.06, 14.44], [-4.04, 4.04, 16.03], [-2.02, 6.06, 16.03], [-2.02, 4.04, 17.62], [-4.04, 6.06, 18.45], [-2.02, 4.04, 20.55], [-4.03, 6.07, 21.34], [-4.05, 4.07, 22.96], [-2.02, 6.07, 23.02], [-2.03, 4.04, 24.51], [-3.98, 5.98, 25.52], [-2.02, 8.08, 6.57], [-4.03, 10.09, 7.47], [-4.03, 8.07, 9.09], [-2.02, 10.09, 9.08], [-2.02, 8.08, 10.69], [-4.04, 10.1, 11.51], [-2.02, 8.08, 13.62], [-4.04, 10.1, 14.44], [-4.04, 8.08, 16.03], [-2.02, 10.1, 16.03], [-2.02, 8.08, 17.62], [-4.04, 10.1, 18.45], [-2.02, 8.08, 20.55], [-4.04, 10.09, 21.35], [-4.03, 8.03, 23.04], [-2.05, 10.09, 22.94], [-2.01, 8.1, 24.6], [-3.98, 10.15, 25.35], [-6.06, 4.04, 6.57], [0.0, 2.01, 7.47], [-4.03, 12.11, 9.09], [-6.06, 6.05, 9.08], [-6.06, 4.04, 10.69], [-0.0, 2.02, 11.51], [-6.06, 4.04, 13.62], [-0.0, 2.02, 14.44], [0.0, 0.0, 16.03], [-6.06, 6.06, 16.03], [-6.06, 4.04, 17.62], [-0.0, 2.02, 18.45], [-6.06, 4.04, 20.55], [0.0, 2.02, 21.33], [0.0, 0.04, 23.01], [-6.07, 6.07, 23.07], [-6.06, 4.04, 24.53], [-0.18, 2.1, 25.53], [-6.06, 8.08, 6.57], [0.0, 6.05, 7.47], [0.01, 4.03, 9.09], [2.02, 6.05, 9.08], [-6.06, 8.08, 10.69], [0.0, 6.06, 11.51], [2.02, 4.04, 13.62], [0.0, 6.06, 14.44], [-0.0, 4.04, 16.03], [2.02, 6.06, 16.03], [2.02, 4.04, 17.62], [0.0, 6.06, 18.45], [2.02, 4.04, 20.55], [0.0, 6.05, 21.35], [0.02, 4.03, 23.01], [2.04, 6.04, 22.99], [-6.03, 8.09, 24.61], [0.04, 6.09, 25.38], [2.02, 8.08, 6.57], [0.0, 10.09, 7.47], [0.01, 8.07, 9.09], [-2.02, 2.02, 9.08], [2.02, 8.08, 10.69], [0.0, 10.1, 11.51], [2.02, 8.08, 13.62], [0.0, 10.1, 14.44], [-0.0, 8.08, 16.03], [-2.02, 2.02, 16.03], [2.02, 8.08, 17.62], [0.0, 10.1, 18.45], [2.02, 8.08, 20.55], [-0.0, 10.09, 21.35], [-0.01, 8.04, 22.93], [-1.98, 2.02, 22.94], [2.0, 8.08, 24.53], [-0.01, 10.08, 25.17], [-0.47, 4.81, 38.23], [-2.51, 3.11, 38.22], [-0.43, 2.59, 38.06], [-5.08, 3.35, 37.97], [-5.2, 5.55, 37.68], [-3.1, 5.09, 37.17], [-0.66, 6.0, 36.17], [-1.24, 3.58, 36.12], [-3.53, 2.82, 35.84], [-5.43, 4.44, 35.7], [-2.84, 5.25, 34.8], [-0.06, 2.93, 34.46], [-0.33, 5.07, 33.87], [-4.8, 5.68, 33.95], [-2.08, 3.32, 33.56], [-4.72, 3.44, 33.5], [0.02, 2.8, 32.2], [-3.34, 5.14, 32.22], [-1.24, 4.62, 31.78], [-5.79, 5.53, 31.86], [-4.73, 3.62, 31.29], [-2.57, 3.11, 30.94], [0.01, 4.01, 30.02], [-1.91, 5.65, 29.92], [-4.18, 4.92, 29.66], [-4.72, 2.38, 29.53], [-2.13, 3.24, 28.56], [-0.76, 4.93, 28.18], [0.48, 3.07, 27.54], [-4.13, 3.7, 27.86], [-2.79, 5.34, 27.38], [-5.36, 5.54, 27.3], [-7.2, 4.81, 38.23], [2.88, 7.15, 38.22], [-3.12, 10.66, 38.06], [0.3, 7.39, 37.97], [0.18, 9.59, 37.68], [-1.76, 1.05, 37.17], [0.68, 1.96, 36.17], [-3.94, 11.66, 36.12], [1.85, 6.86, 35.84], [-0.04, 8.48, 35.7], [-1.49, 1.22, 34.8], [-2.76, 11.01, 34.46], [-7.06, 5.07, 33.87], [0.58, 9.72, 33.95], [3.3, 7.36, 33.56], [0.66, 7.48, 33.5], [-2.68, 10.83, 32.23], [-2.0, 1.1, 32.21], [0.1, 0.58, 31.81], [-0.41, 9.53, 31.86], [0.66, 7.67, 31.25], [2.82, 7.15, 30.95], [-6.7, 3.99, 30.11], [-0.52, 1.6, 29.93], [1.25, 8.96, 29.6], [0.65, 6.46, 29.48], [3.32, 7.3, 28.62], [-7.36, 4.92, 28.23], [-2.21, 11.17, 27.69], [1.34, 7.78, 27.79], [-1.28, 1.29, 27.37], [0.0, 9.58, 27.33], [-1.81, 8.85, 38.23], [-3.86, 7.15, 38.22], [-1.78, 6.63, 38.06], [1.65, 3.35, 37.97], [1.53, 5.55, 37.68], [-4.45, 9.12, 37.17], [-2.01, 10.04, 36.17], [-2.59, 7.62, 36.12], [-4.88, 6.86, 35.84], [1.31, 4.44, 35.7], [-4.18, 9.29, 34.8], [-1.41, 6.97, 34.46], [-1.67, 9.11, 33.87], [1.93, 5.68, 33.95], [-3.43, 7.36, 33.56], [-6.07, 7.48, 33.5], [-1.33, 6.83, 32.2], [-4.7, 9.17, 32.21], [-2.59, 8.65, 31.77], [0.93, 5.51, 31.85], [-6.08, 7.67, 31.25], [-3.93, 7.14, 30.95], [-1.32, 8.03, 30.02], [-3.21, 9.67, 29.89], [-5.51, 8.98, 29.59], [-6.1, 6.46, 29.46], [-3.49, 7.31, 28.6], [-2.05, 8.93, 28.11], [-0.85, 7.11, 27.56], [-5.5, 7.79, 27.77], [-4.1, 9.4, 27.38], [1.24, 5.56, 27.28]], "relaxed_positions_A": [[-2.02, 4.04, 6.57], [-4.03, 6.05, 7.47], [-4.03, 4.03, 9.09], [-2.02, 6.05, 9.08], [-2.02, 4.04, 10.69], [-4.04, 6.06, 11.51], [-2.02, 4.04, 13.62], [-4.04, 6.06, 14.44], [-4.04, 4.04, 16.03], [-2.02, 6.06, 16.03], [-2.02, 4.04, 17.62], [-4.04, 6.06, 18.45], [-2.02, 4.04, 20.55], [-4.03, 6.07, 21.37], [-4.04, 4.09, 22.93], [-2.02, 6.07, 23.03], [-2.02, 4.04, 24.55], [-4.0, 5.97, 25.5], [-2.02, 8.08, 6.57], [-4.03, 10.09, 7.47], [-4.03, 8.07, 9.09], [-2.02, 10.09, 9.08], [-2.02, 8.08, 10.69], [-4.04, 10.1, 11.51], [-2.02, 8.08, 13.62], [-4.04, 10.1, 14.44], [-4.04, 8.08, 16.03], [-2.02, 10.1, 16.03], [-2.02, 8.08, 17.62], [-4.04, 10.1, 18.45], [-2.02, 8.08, 20.55], [-4.04, 10.09, 21.38], [-4.03, 8.02, 23.02], [-2.06, 10.09, 22.91], [-2.02, 8.09, 24.66], [-3.97, 10.15, 25.34], [-6.06, 4.04, 6.57], [0.0, 2.01, 7.47], [-4.03, 12.11, 9.09], [-6.06, 6.05, 9.08], [-6.06, 4.04, 10.69], [0.0, 2.02, 11.51], [-6.06, 4.04, 13.62], [0.0, 2.02, 14.44], [0.0, 0.0, 16.03], [-6.06, 6.06, 16.03], [-6.06, 4.04, 17.62], [0.0, 2.02, 18.45], [-6.06, 4.04, 20.55], [0.0, 2.03, 21.36], [-0.01, 0.04, 22.99], [-6.08, 6.08, 23.05], [-6.06, 4.05, 24.53], [-0.19, 2.08, 25.51], [-6.06, 8.08, 6.57], [0.0, 6.05, 7.47], [0.01, 4.03, 9.09], [2.02, 6.05, 9.08], [-6.06, 8.08, 10.69], [0.0, 6.06, 11.51], [2.02, 4.04, 13.62], [0.0, 6.06, 14.44], [0.0, 4.04, 16.03], [2.02, 6.06, 16.03], [2.02, 4.04, 17.62], [0.0, 6.06, 18.45], [2.02, 4.04, 20.55], [0.0, 6.05, 21.38], [0.02, 4.03, 23.0], [2.04, 6.04, 22.97], [-6.02, 8.07, 24.64], [0.07, 6.1, 25.37], [2.02, 8.08, 6.57], [0.0, 10.09, 7.47], [0.01, 8.07, 9.09], [-2.02, 2.02, 9.08], [2.02, 8.08, 10.69], [0.0, 10.1, 11.51], [2.02, 8.08, 13.62], [0.0, 10.1, 14.44], [0.0, 8.08, 16.03], [-2.02, 2.02, 16.03], [2.02, 8.08, 17.62], [0.0, 10.1, 18.45], [2.02, 8.08, 20.55], [-0.01, 10.09, 21.39], [-0.02, 8.03, 22.93], [-1.98, 2.02, 22.92], [2.0, 8.09, 24.54], [-0.01, 10.11, 25.11], [-0.48, 4.8, 38.23], [-2.53, 3.11, 38.22], [-0.45, 2.58, 38.06], [-5.1, 3.35, 37.98], [-5.22, 5.54, 37.69], [-3.12, 5.08, 37.17], [-0.68, 6.0, 36.17], [-1.26, 3.58, 36.13], [-3.55, 2.81, 35.84], [-5.44, 4.44, 35.7], [-2.86, 5.25, 34.8], [-0.08, 2.93, 34.46], [-0.35, 5.06, 33.87], [-4.82, 5.67, 33.95], [-2.1, 3.32, 33.56], [-4.74, 3.44, 33.51], [0.01, 2.79, 32.2], [-3.36, 5.13, 32.22], [-1.25, 4.62, 31.77], [-5.8, 5.52, 31.85], [-4.74, 3.59, 31.28], [-2.56, 3.1, 30.92], [0.0, 4.0, 30.02], [-1.93, 5.64, 29.91], [-4.2, 4.92, 29.67], [-4.73, 2.37, 29.5], [-2.12, 3.26, 28.54], [-0.74, 4.94, 28.16], [0.47, 3.09, 27.52], [-4.14, 3.71, 27.86], [-2.78, 5.36, 27.37], [-5.35, 5.57, 27.3], [-7.22, 4.8, 38.23], [2.86, 7.14, 38.22], [-3.14, 10.66, 38.06], [0.28, 7.38, 37.98], [0.16, 9.58, 37.69], [-1.78, 1.04, 37.17], [0.67, 1.96, 36.17], [-3.96, 11.66, 36.13], [1.83, 6.85, 35.84], [-0.06, 8.48, 35.7], [-1.51, 1.21, 34.8], [-2.78, 11.01, 34.46], [-7.08, 5.06, 33.87], [0.56, 9.71, 33.95], [3.28, 7.36, 33.56], [0.64, 7.48, 33.51], [-2.69, 10.83, 32.21], [-2.01, 1.09, 32.21], [0.1, 0.58, 31.8], [-0.42, 9.51, 31.85], [0.67, 7.66, 31.25], [2.82, 7.14, 30.94], [-6.71, 3.98, 30.09], [-0.52, 1.61, 29.92], [1.25, 8.97, 29.61], [0.65, 6.47, 29.46], [3.32, 7.31, 28.61], [-7.35, 4.93, 28.21], [-2.21, 11.18, 27.67], [1.33, 7.81, 27.78], [-1.27, 1.32, 27.38], [-0.01, 9.61, 27.28], [-1.83, 8.84, 38.23], [-3.87, 7.14, 38.22], [-1.8, 6.62, 38.06], [1.63, 3.35, 37.98], [1.51, 5.54, 37.69], [-4.47, 9.12, 37.17], [-2.03, 10.04, 36.17], [-2.61, 7.62, 36.13], [-4.9, 6.85, 35.84], [1.29, 4.44, 35.7], [-4.2, 9.29, 34.8], [-1.43, 6.97, 34.46], [-1.69, 9.1, 33.87], [1.91, 5.67, 33.95], [-3.45, 7.36, 33.56], [-6.09, 7.48, 33.51], [-1.34, 6.83, 32.19], [-4.7, 9.16, 32.21], [-2.59, 8.65, 31.74], [0.93, 5.51, 31.84], [-6.08, 7.66, 31.25], [-3.92, 7.13, 30.93], [-1.32, 8.02, 29.99], [-3.22, 9.67, 29.86], [-5.52, 8.98, 29.6], [-6.1, 6.48, 29.44], [-3.47, 7.32, 28.59], [-2.02, 8.92, 28.08], [-0.84, 7.12, 27.5], [-5.51, 7.82, 27.76], [-4.08, 9.41, 27.37], [1.25, 5.59, 27.27]], "largest_force_eV_per_A": 0.02}, "notes_on_the_results": {"warnings": ["The Fermi level has reached r²SCAN's own conduction band, whose carriers hold it back, so the barriers are less sure. The edges are read just behind the relaxed atoms."]}, "run_times": ["structure search with the learned potential PET-MAD and D3 (186 atoms): 278 s on 16 vCPUs (Intel Xeon).", "r²SCAN+rVV10 potentials and edges of a bulk crystal in our DFT code (6 atoms): 9 s on 16 vCPUs (Intel Xeon).", "HSE06 band edges of a bulk crystal in our DFT code (6 atoms): 19 s on 16 vCPUs (Intel Xeon).", "r²SCAN+rVV10 relaxation of a slab in our DFT code, 3 runs (90 to 186 atoms): 94 to 652 s each on 16 vCPUs (AMD EPYC, Intel Xeon).", "r²SCAN+rVV10 single point of a slab in our DFT code (186 atoms): 547 s on 60 vCPUs (AMD EPYC).", "r²SCAN+rVV10 single point of a slab in our DFT code, 2 runs (90 to 96 atoms): 93 to 221 s each on 16 vCPUs (Intel Xeon)."]}